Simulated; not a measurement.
{"material": "F-43m NbFeSb(110) on F-43m ZnTe(110)", "family": "junctions of semiconductors and insulators", "design": {"substrate": "ZnTe", "film": "NbFeSb", "fit": 1}, "method": "One abrupt interface between two stoichiometric slabs in vacuum, at 0 K, with the film strained to the substrate. Indices are on the axes of each space group's standard setting. Each crystal was relaxed beforehand in r²SCAN+rVV10 in VASP. The learned potential PET-MAD ranked its faces and endings, and with D3 chose the arrangement, and but for magnetic metals and some other magnets set the film's thinning and inner displacements and each slab's far face, which DFT holds as they are. r²SCAN+rVV10 in our DFT code (PAW, 480 eV, dipole correction) relaxed up to 6 Å on each side of the interface, and the same atoms of each slab alone, for up to three pairs of endings. The values are those of the pair with the highest work of separation less the cost of its two cuts, which is the potential's less what the bare slabs gain in DFT. Band edges are those of the unstrained bulk crystals in HSE06, plus any spin–orbit shift from r²SCAN in VASP, lined up by the atoms' potentials in each slab's middle, and followed to the interface along any field there.", "check_against_measurements": {"summary": "The valence offsets were compared with published measurements on 103 pairs, whatever face was measured, and the conduction offsets on 40, many of them derived from measured gaps. They were 0.91 and 0.93 eV off (root mean square). Half of the valence offsets were within 0.38 eV, but 19 missed by over 1 eV, and the worst by 3.9 eV. Sorted afterwards, those with a face that is said to be made neutral by a partly filled plane, or with a warning of a field, did no better than predicting no change, and those with a gap of over 6 eV were about 1.2 eV off. The work and the dipole are unchecked. About a fifth of the library was added after this comparison: most of its magnets, ordered alloys and semimetals, every crystal of over 24 atoms, and those with Pr, Nd or a noble gas.", "properties": {"valence offset": {"bar": "missed, with a mean error in a change of 0.92 eV, against a bar of 0.35 and 1.76 for predicting no change", "least_change_taken_as_resolved": "0.95 eV"}, "conduction offset": {"bar": "missed, with a mean error in a change of 0.70 eV, against a bar of 0.35 and 1.42 for predicting no change", "least_change_taken_as_resolved": "0.95 eV"}}}, "known_limit": "Our DFT code often warns that a k-mesh, which is shifted off Γ, lacks the crystal's symmetry. For 107 bulk crystals with that warning, the HSE06 gaps were within 0.1 eV of VASP's. Its effect on the slabs is untested.", "warnings": ["Nothing tests how far the two crystals would react in time, or whether this interface could be grown. Other faces, endings or oxygen contents can give very different values."], "caution": "Some of these results are doubtful; see the notes after them.", "substrate": {"formula": "ZnTe", "space_group": "F-43m", "lattice_lengths_A": [6.085, 6.085, 6.085], "face": "(110)", "cells_in_the_ending": 1, "outer_planes_before_relaxing": "ZnTe, ZnTe at 2.2 Å", "on_the_relaxed_bare_face": "each element's outermost atom lies at a depth of 0.0 Å for Te and 0.7 Å for Zn", "hse06_gap_eV": 2.03, "r2scan_rvv10_gap_without_spin_orbit_coupling_eV": 1.83, "spin_orbit_coupling_included": true, "bare_ionisation_energy_eV": 5.37, "bare_electron_affinity_eV": 3.34}, "film": {"formula": "NbFeSb", "space_group": "F-43m", "lattice_lengths_A": [5.91, 5.91, 5.91], "face": "(110)", "cells_in_the_ending": 1, "outer_planes_before_relaxing": "NbFeSb, NbFeSb at 2.1 Å", "on_the_relaxed_bare_face": "each element's outermost atom lies at a depth of 0.0 Å for Sb, 0.3 Å for Nb and 0.3 Å for Fe", "note": "The lattice lengths are the unstrained crystal's, and the bare levels the strained film's.", "hse06_gap_eV": 1.26, "r2scan_rvv10_gap_without_spin_orbit_coupling_eV": 0.75, "spin_orbit_coupling_included": true, "bare_ionisation_energy_eV": 4.73, "bare_electron_affinity_eV": 3.47}, "fit": "1 cell of NbFeSb(110) on 1 of ZnTe(110), with [1-10] along [1-10], in 26.2 Å² and 51 atoms; the film is strained by +3.0% and +3.0% in the plane and −2.3% along its normal", "values": {"valence_offset_eV": 0.71, "conduction_offset_eV": -0.06, "work_of_separation_J_per_m2": 2.0, "shortest_distance_across_A": 2.55, "interface_dipole_eV": 0.07, "alignment": "between types I and II, as the two conduction edges are nearly level"}, "standard_errors": {}, "definitions": {"valence_offset_eV": "The film's valence edge less the substrate's.", "conduction_offset_eV": "The film's conduction edge less the substrate's.", "work_of_separation_J_per_m2": "The energy to part the interface into two relaxed slabs, with the film still strained.", "shortest_distance_across_A": "The shortest distance between an atom of the substrate and one of the film.", "interface_dipole_eV": "How far joining raises the film's levels against the substrate's, from where a common vacuum level puts them."}, "search": ["the learned potential PET-MAD, with D3's dispersion, relaxed 32 placings, and has a work of separation of 2.01 J/m² for this one", "ZnTe ends, before relaxing and in one cell of its face, in ZnTe, ZnTe at 2.2 Å", "NbFeSb ends, before relaxing and in one cell of its face, in NbFeSb, NbFeSb at 2.1 Å"], "other_endings": [], "bonding": "shortest distance across 2.55 Å (Fe–Te, the film's atom first); contacts within 1.17 times their covalent radii and 0.7 Å of both atoms' shortest: Fe–Te 3.8 per nm² at 2.55 Å, Sb–Zn 3.8 per nm² at 2.64 Å, Nb–Zn 3.8 per nm² at 2.71 Å, Nb–Te 7.6 per nm² at 3.02–3.03 Å", "structure": {"cell_A": [[4.303, 0.0, 0.0], [0.0, 6.085, 0.0], [0.0, 0.0, 53.76]], "symbols": "Zn Te Zn Te Zn Te Zn Te Zn Te Zn Te Zn Te Zn Te Zn Te Nb Fe Sb Nb Fe Sb Nb Fe Sb Nb Fe Sb Nb Fe Sb Nb Fe Sb Nb Fe Sb Nb Fe Sb Nb Fe Sb Nb Fe Sb Nb Fe Sb", "substrate_atoms": 18, "positions_from_the_learned_potential_A": [[4.3, 5.62, 7.54], [2.15, 4.4, 6.81], [2.15, 3.06, 9.08], [4.3, 1.53, 9.18], [0.0, 6.07, 11.33], [2.15, 4.55, 11.28], [2.15, 3.04, 13.45], [0.0, 1.52, 13.45], [0.0, 0.0, 15.6], [2.15, 4.56, 15.6], [2.15, 3.04, 17.75], [0.0, 1.52, 17.75], [0.0, 6.08, 19.86], [2.16, 4.57, 19.92], [2.16, 3.04, 22.04], [0.01, 1.53, 22.02], [0.01, 0.15, 24.17], [2.17, 4.5, 24.26], [0.02, 4.7, 46.65], [2.18, 3.2, 46.58], [0.02, 1.65, 46.95], [2.18, 1.72, 44.81], [0.02, 0.09, 44.76], [2.17, 4.77, 44.68], [0.03, 4.73, 42.66], [2.17, 3.2, 42.66], [0.02, 1.71, 42.72], [2.18, 1.7, 40.65], [0.02, 0.16, 40.65], [2.17, 4.77, 40.65], [0.02, 4.74, 38.6], [2.17, 3.2, 38.61], [0.02, 1.72, 38.61], [2.18, 1.7, 36.56], [0.02, 0.16, 36.56], [2.17, 4.77, 36.57], [0.02, 4.74, 34.52], [2.17, 3.2, 34.52], [0.02, 1.72, 34.52], [2.18, 1.7, 32.48], [0.02, 0.16, 32.48], [2.17, 4.77, 32.48], [0.03, 4.74, 30.46], [2.17, 3.2, 30.47], [0.02, 1.72, 30.42], [2.17, 1.7, 28.38], [0.02, 0.13, 28.38], [2.17, 4.77, 28.43], [0.03, 4.67, 26.41], [2.17, 3.22, 26.49], [0.02, 1.69, 26.31]], "relaxed_positions_A": [[4.3, 5.62, 7.54], [2.15, 4.4, 6.81], [2.15, 3.06, 9.08], [4.3, 1.53, 9.18], [0.0, 6.07, 11.33], [2.15, 4.55, 11.28], [2.15, 3.04, 13.45], [0.0, 1.52, 13.45], [0.0, 0.0, 15.6], [2.15, 4.56, 15.6], [2.15, 3.04, 17.75], [0.0, 1.52, 17.75], [0.01, 6.06, 19.88], [2.16, 4.55, 19.91], [2.16, 3.05, 22.09], [0.01, 1.53, 22.01], [0.01, 0.18, 24.19], [2.17, 4.51, 24.28], [0.02, 4.68, 46.65], [2.17, 3.18, 46.58], [0.02, 1.64, 46.95], [2.17, 1.7, 44.81], [0.02, 0.07, 44.76], [2.17, 4.75, 44.68], [0.02, 4.71, 42.66], [2.17, 3.18, 42.66], [0.02, 1.69, 42.72], [2.17, 1.68, 40.65], [0.02, 0.14, 40.65], [2.17, 4.75, 40.65], [0.02, 4.72, 38.6], [2.17, 3.18, 38.61], [0.02, 1.7, 38.61], [2.17, 1.68, 36.56], [0.02, 0.14, 36.56], [2.17, 4.75, 36.57], [0.02, 4.72, 34.52], [2.17, 3.18, 34.52], [0.02, 1.7, 34.52], [2.17, 1.68, 32.48], [0.02, 0.14, 32.48], [2.17, 4.75, 32.48], [0.02, 4.72, 30.46], [2.17, 3.18, 30.46], [0.02, 1.7, 30.43], [2.17, 1.7, 28.38], [0.02, 0.12, 28.37], [2.17, 4.78, 28.44], [0.02, 4.69, 26.4], [2.17, 3.24, 26.49], [0.02, 1.71, 26.34]], "largest_force_eV_per_A": 0.013}, "notes_on_the_results": {"warnings": ["Alone, the slab of NbFeSb has states deep in its gap, as a face that isn't fully reconstructed does. Its bare levels, the dipole and the work may therefore be far from a real surface's, and so may the line-up where the crystals hardly bond."]}, "run_times": ["structure search with the learned potential PET-MAD and D3 (51 atoms): 77 s on 16 vCPUs (AMD EPYC).", "r²SCAN+rVV10 potentials and edges of a bulk crystal in our DFT code, 2 runs (2 to 3 atoms): 3 to 4 s each on 16 vCPUs (AMD EPYC).", "HSE06 band edges of a bulk crystal in our DFT code, 2 runs (2 to 3 atoms): 11 to 26 s each on 16 vCPUs (AMD EPYC, Intel Xeon).", "r²SCAN+rVV10 relaxation of a slab in our DFT code, 3 runs (18 to 51 atoms): 41 to 197 s each on 16 vCPUs (Intel Xeon).", "r²SCAN+rVV10 single point of a slab in our DFT code, 3 runs (18 to 51 atoms): 21 to 97 s each on 16 vCPUs (Intel Xeon)."]}